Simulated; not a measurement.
{"reaction": "Hf(CH3O)4 + NH2 → Hf(CH3O)3(HCHO) + NH3", "what": "Abstraction in the gas: NH2 takes H from C.", "about": "One reaction of two uncharged molecules in the gas. The first is a precursor for atomic layer or chemical vapour deposition, a fragment of one or the product of its earlier exchanges, and the other a co-reactant, etchant, by-product or radical that it may meet. Such reactions run where doses overlap, and are only analogues of those on a surface. The reaction was listed by rule, so the same pair may react faster in another way, and its molecules may never have been made. Each is taken as a monomer, though some, such as BH3 and many of Al's, dimerise. Formulas show which atoms are joined, and no multiple bonds.", "method": {"program": "PySCF 2.15.1, in Gaussian basis sets with density fitting. Elements beyond Kr have scalar-relativistic core potentials, and lighter ones no relativity.", "search": "The learned potential OrbMol-v2 searched each molecule's shapes, conformers and spins. It sought the path from random guesses with the bonds half made, and by drawing the free molecules together, and followed each saddle down on both sides. Isomers of one complex are taken to interconvert freely.", "structures": "The lowest few forms of each molecule and the lowest path's saddles were relaxed in ωB97X-D3(BJ), in def2-TZVP with def2-SVP on C and H. So were that path's intermediates, and the reactants' complex and the deepest one where the potential binds them by over 34 kJ/mol, in one whole spin. That functional also gave the harmonic vibrations (by finite differences), the dipoles, the Mayer bond orders and the Hirshfeld charges, whose free atoms are spherical, spin-restricted Hartree–Fock ones.", "energies": "Single points on those structures in def2-TZVPD, with no counterpoise correction. ωB97M-V is the main method, and each molecule has the spin that is lowest in it. Open shells are unrestricted, and so is a singlet saddle, pair's complex or molecule with a partly filled d shell, where ωB97X-D3(BJ) finds that lower. Those states were tested for stability only in that functional, from which the others start. The d⁰ molecules of Cr, Ru and Os were tested too, unless a doubt says otherwise, but are taken as open shells only where all four functionals prefer that by 8 kJ/mol or more, since exact exchange favours it. Other singlet molecules are restricted and untested. r²SCAN has no exact exchange, and usually puts barriers too low. Spin–orbit coupling is left out, but for the levels of free O, OH and halogen atoms, which are from separate first-order PBE0 runs in our DFT code.", "thermal_terms": "Ideal gases at 1 bar, of rigid rotors with unscaled harmonic vibrations, each in one conformer. The entropy of modes under about 100 cm⁻¹ is damped by Grimme's formula. All the methods share these terms.", "rates": "Transition-state theory from the free reactants over each saddle, with Eckart's tunnelling. That is in series with their meeting, as hard spheres 5 Å across, and with the products' parting, by detailed balance with such a meeting (or for a single product, with its falling apart at kT/h). They're forward rates, in the limit of high pressure, with any complex in a steady state. An error of 10 kJ/mol changes one eightfold at 300 °C. The shared entropies' error can be tenfold too, and isn't in the spread."}, "known_errors": ["Against measurements on small molecules, ωB97M-V missed three of our five marks. Its reaction enthalpies are off by 7 kJ/mol on average (8%) in 27 cases with no transition metal, which passed, and by 20 (24%) in 14 with one, which missed. Its 16 rates of abstraction are off threefold on average, which passed. Its 12 other rates are off twentyfold, and their changes between like cases by 106%, which missed. The worst are its only two of transition metals: Ti(NMe2)4 with NH3 is ten million times too slow, for no known reason, and Fe(CO)4 with H2, which changes spin, 20,000 times too fast. Its 20 activation energies are off by 7 kJ/mol (42%), which missed. In that order CCSD(T), which lacks that Ti case, is off by 6%, 16%, elevenfold, eightfold and 21%. Four more cases have no calculated rate. Nearly all the rates are of silanes and germanes, and none is of Mo, W, Ru, Rh or Ir, nor of an exchange between centres, a silylation, an addition to an oxo or a transfer of O.", "In 47 random cases with a rate, most of them small, a separate search from other random starts gave one over ten times higher in 1 (2%), by 300,000 times, and over ten times lower in 2.", "DFT refines only the potential's lowest saddle for a stage, unless that fails. "], "molecules": {"Hf(CH3O)4": {"spin": "singlet", "reacting_bonds": ["C–H 1.10 Å, order 0.98"], "charges_e": ["Hf +0.88", "C -0.03"], "dipole_D": 0.02, "symmetry_number": 12}, "NH2": {"spin": "doublet", "dipole_D": 1.95, "symmetry_number": 2}, "Hf(CH3O)3(HCHO)": {"spin": "doublet", "charges_e": ["Hf +0.89"], "dipole_D": 1.38, "symmetry_number": 1}, "NH3": {"spin": "singlet", "reacting_bonds": ["N–H 1.01 Å, order 1.00"], "charges_e": ["N -0.33"], "dipole_D": 1.7, "symmetry_number": 3}}, "reaction_enthalpy_at_298_K_kJ_mol": {"ωB97M-V": -54.9, "PW6B95-D3(BJ)": -56.7, "PBE0-D3(BJ)": -56.8, "r²SCAN-D4": -57.2, "range": "2.3 kJ/mol, 4% of their mean size", "signs": "agree"}, "of_which_zero_point_kJ_mol": 1.5, "reaction_entropy_at_298_K_J_mol_K": 35.2, "ωB97M-V_reaction_free_energy_at_1_bar_kJ_mol": {"100 °C": -68.2, "200 °C": -72.1, "300 °C": -76.1, "400 °C": -80.2}, "paths": [{"whole_spin": "doublet", "tries": 224, "path": "The lowest found. A lower one may exist.", "stages": [{"saddle_between": "the reactants' complex and the products' complex, by descents on the potential, whose saddle is like this one", "imaginary_mode_cm-1": "897i", "enthalpy_over_the_free_reactants_at_298_K_kJ_mol": {"ωB97M-V": -20.1, "PW6B95-D3(BJ)": -24.1, "PBE0-D3(BJ)": -31.4, "r²SCAN-D4": -45.0, "range": "24.9 kJ/mol, 83% of their mean size", "signs": "agree"}, "of_which_zero_point_kJ_mol": 4.8, "entropy_at_298_K_J_mol_K": -162.3, "parting": ["C–H 1.20 Å, order 0.72"], "forming": ["N–H 1.55 Å, order 0.27"], "other_bonds_between_the_two": ["Hf–N 2.41 Å, order 0.31"], "charge_on_the_first_reactants_atoms_e": -0.1, "spin_on_them": 0.39, "structure_Å": "Hf 0.00 0.00 0.00; C 1.40 -1.75 -2.26; H 1.32 -1.50 -3.34; H 1.38 -2.85 -2.16; H 2.38 -1.40 -1.90; O 0.35 -1.17 -1.55; C -2.02 2.14 -0.75; H -2.59 1.07 -0.82; H -2.11 2.57 -1.77; H -2.60 2.72 -0.02; O -0.74 1.86 -0.37; C 3.03 1.14 0.71; H 2.97 2.23 0.58; H 3.81 0.76 0.02; H 3.36 0.93 1.74; O 1.80 0.54 0.44; C -0.06 -1.30 2.91; H -0.65 -0.85 3.74; H 1.00 -1.02 3.06; H -0.14 -2.40 3.01; O -0.55 -0.88 1.67; N -2.29 -0.44 -0.60; H -2.56 -0.81 -1.51; H -3.01 -0.68 0.07"}], "lowest_complexes_found": [{"what": "the products' complex", "enthalpy_over_the_free_reactants_at_298_K_kJ_mol": {"ωB97M-V": -123.8, "PW6B95-D3(BJ)": -117.8, "PBE0-D3(BJ)": -122.7, "r²SCAN-D4": -126.3, "range": "8.5 kJ/mol, 7% of their mean size", "signs": "agree"}, "entropy_at_298_K_J_mol_K": -137.4, "parting": ["C–H 2.51 Å, order 0.08"], "forming": ["N–H 1.02 Å, order 0.95"], "other_bonds_between_the_two": ["Hf–N 2.41 Å, order 0.34"], "charge_on_the_first_reactants_atoms_e": -0.09, "spin_on_them": 0.99}, {"what": "the reactants' complex", "enthalpy_over_the_free_reactants_at_298_K_kJ_mol": {"ωB97M-V": -43.7, "PW6B95-D3(BJ)": -38.9, "PBE0-D3(BJ)": -41.6, "r²SCAN-D4": -49.9, "range": "11.0 kJ/mol, 25% of their mean size", "signs": "agree"}, "entropy_at_298_K_J_mol_K": -117.9, "parting": ["C–H 1.11 Å, order 0.97"], "forming": ["N–H 4.27 Å, order 0.00"], "other_bonds_between_the_two": ["Hf–N 2.41 Å, order 0.29"], "charge_on_the_first_reactants_atoms_e": -0.23, "spin_on_them": 0.06}]}], "rates": {"°C": [100, 200, 300, 400], "log10_rate_constant_cm3_per_molecule_and_s": {"ωB97M-V": [-12.0, -12.3, -12.4, -12.4], "PW6B95-D3(BJ)": [-11.4, -11.8, -12.0, -12.1], "PBE0-D3(BJ)": [-10.4, -11.0, -11.3, -11.5], "r²SCAN-D4": [-9.3, -9.7, -10.2, -10.5], "range": [2.7, 2.6, 2.2, 1.9]}, "ωB97M-V_log10_chance_per_collision": [-2.7, -3.1, -3.2, -3.3], "ωB97M-V_limited_at_300_°C_by": "a saddle", "ωB97M-V_tunnelling_factor_at_the_highest_saddle": [1.0, 1.0, 1.0, 1.0]}, "doubts": ["Some of these results are doubtful; see the notes after them."], "notes_on_the_results": {"doubts": ["Its highest saddle lies below the free reactants in electronic energy, where transition-state theory overstates the rate. No barrier was sought on the way into the complex before it."]}, "run_times": ["search over shapes, conformers and spins, with the learned potential OrbMol-v2, 4 runs (3 to 21 atoms): 9 to 87 s each on 4 vCPUs (AMD EPYC).", "ωB97X-D3(BJ) relaxations and vibrations, and single points in four functionals, in PySCF, 2 runs (20 to 21 atoms): 1,650 to 3,802 s each on 8 vCPUs (AMD EPYC, Intel Xeon).", "ωB97X-D3(BJ) relaxations and vibrations, and single points in four functionals, in PySCF, 2 runs (3 to 4 atoms): 12 to 16 s each on 4 vCPUs (AMD EPYC).", "search for a reaction's path, with the learned potential OrbMol-v2, 2 runs (24 atoms): 751 to 762 s each on 16 vCPUs (AMD EPYC).", "ωB97X-D3(BJ) saddle search and vibrations, and single points in four functionals, in PySCF (24 atoms): 2,555 s on 16 vCPUs (AMD EPYC).", "ωB97X-D3(BJ) relaxation of a complex, its vibrations, and single points in four functionals, in PySCF, 2 runs (24 atoms): 2,166 to 3,375 s each on 16 vCPUs (AMD EPYC, Intel Xeon)."]}